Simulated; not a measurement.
{"series": "Selective deposition: HfCl₄ [hafnium tetrachloride] on a layer of EtI [iodoethane] on each surface", "what_changes": "the surface", "about": "These values are gathered from the members' own records, and the series may have further members that aren't given here. A pair of members is compared in the methods that have both. The methods disagree on it if two put it in opposite orders, each by more than any stated margin, and it's otherwise too close to tell if one is within that margin. Signs are counted likewise. A percentage is null where the mean size is within the margin. Agreement between methods doesn't show that they're right.", "quantities": [{"quantity": "the whole precursor's adsorption energy on the full layer, in eV", "methods_and_checks": ["Plane-wave PAW DFT on slabs in the DFT code. Learned potentials proposed the structures, r²SCAN+rVV10 converged them, and any other method is a single point on those. Energies have no zero-point terms. Each member has the fastest of its searched reactions, by transition-state theory at 250 °C and 10 Pa, so the sort can change along the series. A product can fall back until its by-product leaves, or until a further step uses it up, which is assumed to take a second. An H atom that splits off an arriving molecule on a metal is assumed not to return. The layer is one packing in a small periodic cell, on an ideal slab, and a missing molecule repeats in every cell. A real layer has a range of gaps, and boundaries and dirt, and can spread aside to make room. A co-reactant can also change it, as by hydrolysing a silane's remaining ligands. So these numbers don't say whether a real film grows. No barrier in a layer has been checked against a measurement. Forty cases on layers were searched again, from another seed and with twice the effort. In r²SCAN+rVV10, 76 bound states moved by 0.06 eV on average (5% of the binding), and three were lower by 0.2 to 0.9 eV. 126 reactions' tops moved by 0.15 eV (13% of their mean distance from the gas's level): 12 were lower by 0.2 to 1.3 eV, and 14 higher by 0.2 to 1.0. So the fastest rate at 250 °C moved over a hundredfold on 17 of 75 faces. Both searches share their potentials and their rules for sites, and can miss the same path. These are calculated steps on ideal slabs, and no forecast of whether or where a film grows, even where the methods agree. A rule that we built on such steps called 22 of 50 published cases of selective deposition rightly (44%), where always saying “no selectivity” gets 25."], "members": [{"member": "amorphous HfO₂ with 6.7 OH per nm²", "r²SCAN+rVV10": -1.74, "rev-vdW-DF2": -1.39, "optB88-vdW": -1.65, "HSE06-D3(BJ)": -1.91, "ωB97M-V": -1.9}, {"member": "bare Cu(111)", "r²SCAN+rVV10": -0.52, "rev-vdW-DF2": -0.33, "optB88-vdW": -0.51}, {"member": "bare Ru(0001)", "r²SCAN+rVV10": -0.58, "rev-vdW-DF2": -0.33, "optB88-vdW": -0.42}, {"member": "bare W(110)", "r²SCAN+rVV10": -0.56, "rev-vdW-DF2": -0.46, "optB88-vdW": -0.61}], "agreement": {"margin": 0.1, "all methods": {"on_each_member's_sign": {"agree": 4, "disagree": 0}, "on_each_pair's_order": {"agree": 3, "disagree": 0, "too_close_to_tell": 3}}, "rev-vdW-DF2 against r²SCAN+rVV10": {"on_each_member's_sign": {"agree": 4, "disagree": 0}, "on_each_pair's_order": {"agree": 3, "disagree": 0, "too_close_to_tell": 3}, "mean_difference": 0.223, "mean_absolute_difference_as_percent_of_the_mean_size": 26.2, "mean_absolute_difference_in_changes_between_members_as_percent_of_their_mean_size": 22.0}, "optB88-vdW against r²SCAN+rVV10": {"on_each_member's_sign": {"agree": 4, "disagree": 0}, "on_each_pair's_order": {"agree": 3, "disagree": 0, "too_close_to_tell": 3}, "mean_difference": 0.0525, "mean_absolute_difference_as_percent_of_the_mean_size": 9.1, "mean_absolute_difference_in_changes_between_members_as_percent_of_their_mean_size": 19.3}}}, {"quantity": "the energy of the fastest reaction's top on the full layer, from the reactants, in eV", "methods_and_checks": ["Plane-wave PAW DFT on slabs in the DFT code. Learned potentials proposed the structures, r²SCAN+rVV10 converged them, and any other method is a single point on those. Energies have no zero-point terms. Each member has the fastest of its searched reactions, by transition-state theory at 250 °C and 10 Pa, so the sort can change along the series. A product can fall back until its by-product leaves, or until a further step uses it up, which is assumed to take a second. An H atom that splits off an arriving molecule on a metal is assumed not to return. The layer is one packing in a small periodic cell, on an ideal slab, and a missing molecule repeats in every cell. A real layer has a range of gaps, and boundaries and dirt, and can spread aside to make room. A co-reactant can also change it, as by hydrolysing a silane's remaining ligands. So these numbers don't say whether a real film grows. No barrier in a layer has been checked against a measurement. Forty cases on layers were searched again, from another seed and with twice the effort. In r²SCAN+rVV10, 76 bound states moved by 0.06 eV on average (5% of the binding), and three were lower by 0.2 to 0.9 eV. 126 reactions' tops moved by 0.15 eV (13% of their mean distance from the gas's level): 12 were lower by 0.2 to 1.3 eV, and 14 higher by 0.2 to 1.0. So the fastest rate at 250 °C moved over a hundredfold on 17 of 75 faces. Both searches share their potentials and their rules for sites, and can miss the same path. These are calculated steps on ideal slabs, and no forecast of whether or where a film grows, even where the methods agree. A rule that we built on such steps called 22 of 50 published cases of selective deposition rightly (44%), where always saying “no selectivity” gets 25."], "members": [{"member": "amorphous HfO₂ with 6.7 OH per nm²", "note": "O–H* + HfCl₄ → O–HfCl₃* + HCl.", "r²SCAN+rVV10": -0.54, "rev-vdW-DF2": -0.38, "optB88-vdW": -0.58, "HSE06-D3(BJ)": -0.63, "ωB97M-V": -0.6}, {"member": "bare Cu(111)", "note": "[I]* + HfCl₄ → Cl* + [I]HfCl₃, where the inhibitor's group is in square brackets. Its top is a constrained structure, and no saddle. Its products apart lie higher still.", "r²SCAN+rVV10": -0.28, "rev-vdW-DF2": -0.2, "optB88-vdW": -0.38}, {"member": "bare Ru(0001)", "note": "[I]* + HfCl₄ → Cl* + [I]HfCl₃, where the inhibitor's group is in square brackets. It rises to its products."}, {"member": "bare W(110)", "note": "[I]* + HfCl₄ → Cl* + [I]HfCl₃, where the inhibitor's group is in square brackets. Its top is a constrained structure, and no saddle. Its products apart lie higher still.", "r²SCAN+rVV10": -0.12, "rev-vdW-DF2": -0.04, "optB88-vdW": -0.29}], "agreement": {"margin": 0.1, "all methods": {"on_each_member's_sign": {"agree": 2, "disagree": 0, "too_close_to_tell": 1}, "on_each_pair's_order": {"agree": 2, "disagree": 0, "too_close_to_tell": 1}}, "rev-vdW-DF2 against r²SCAN+rVV10": {"on_each_member's_sign": {"agree": 2, "disagree": 0, "too_close_to_tell": 1}, "on_each_pair's_order": {"agree": 3, "disagree": 0}, "mean_difference": 0.107, "mean_absolute_difference_as_percent_of_the_mean_size": 34.0, "mean_absolute_difference_in_changes_between_members_as_percent_of_their_mean_size": 19.0}, "optB88-vdW against r²SCAN+rVV10": {"on_each_member's_sign": {"agree": 3, "disagree": 0}, "on_each_pair's_order": {"agree": 2, "disagree": 0, "too_close_to_tell": 1}, "mean_difference": -0.103, "mean_absolute_difference_as_percent_of_the_mean_size": 33.0, "mean_absolute_difference_in_changes_between_members_as_percent_of_their_mean_size": 31.0}}}, {"quantity": "the whole precursor's adsorption energy on the layer with one molecule missing, in eV", "methods_and_checks": ["Plane-wave PAW DFT on slabs in the DFT code. Learned potentials proposed the structures, r²SCAN+rVV10 converged them, and any other method is a single point on those. Energies have no zero-point terms. Each member has the fastest of its searched reactions, by transition-state theory at 250 °C and 10 Pa, so the sort can change along the series. A product can fall back until its by-product leaves, or until a further step uses it up, which is assumed to take a second. An H atom that splits off an arriving molecule on a metal is assumed not to return. The layer is one packing in a small periodic cell, on an ideal slab, and a missing molecule repeats in every cell. A real layer has a range of gaps, and boundaries and dirt, and can spread aside to make room. A co-reactant can also change it, as by hydrolysing a silane's remaining ligands. So these numbers don't say whether a real film grows. No barrier in a layer has been checked against a measurement. Forty cases on layers were searched again, from another seed and with twice the effort. In r²SCAN+rVV10, 76 bound states moved by 0.06 eV on average (5% of the binding), and three were lower by 0.2 to 0.9 eV. 126 reactions' tops moved by 0.15 eV (13% of their mean distance from the gas's level): 12 were lower by 0.2 to 1.3 eV, and 14 higher by 0.2 to 1.0. So the fastest rate at 250 °C moved over a hundredfold on 17 of 75 faces. Both searches share their potentials and their rules for sites, and can miss the same path. These are calculated steps on ideal slabs, and no forecast of whether or where a film grows, even where the methods agree. A rule that we built on such steps called 22 of 50 published cases of selective deposition rightly (44%), where always saying “no selectivity” gets 25."], "members": [{"member": "amorphous HfO₂ with 6.7 OH per nm²", "r²SCAN+rVV10": -2.5, "rev-vdW-DF2": -2.06, "optB88-vdW": -2.33, "HSE06-D3(BJ)": -2.72, "ωB97M-V": -2.66}, {"member": "bare Cu(111)", "r²SCAN+rVV10": -1.37, "rev-vdW-DF2": -0.95, "optB88-vdW": -1.08}, {"member": "bare Ru(0001)", "r²SCAN+rVV10": -2.79, "rev-vdW-DF2": -2.29, "optB88-vdW": -2.3}, {"member": "bare W(110)", "r²SCAN+rVV10": -2.01, "rev-vdW-DF2": -1.67, "optB88-vdW": -1.61}], "agreement": {"margin": 0.1, "all methods": {"on_each_member's_sign": {"agree": 4, "disagree": 0}, "on_each_pair's_order": {"agree": 5, "disagree": 0, "too_close_to_tell": 1}}, "rev-vdW-DF2 against r²SCAN+rVV10": {"on_each_member's_sign": {"agree": 4, "disagree": 0}, "on_each_pair's_order": {"agree": 6, "disagree": 0}, "mean_difference": 0.425, "mean_absolute_difference_as_percent_of_the_mean_size": 19.6, "mean_absolute_difference_in_changes_between_members_as_percent_of_their_mean_size": 10.5}, "optB88-vdW against r²SCAN+rVV10": {"on_each_member's_sign": {"agree": 4, "disagree": 0}, "on_each_pair's_order": {"agree": 5, "disagree": 0, "too_close_to_tell": 1}, "mean_difference": 0.337, "mean_absolute_difference_as_percent_of_the_mean_size": 15.6, "mean_absolute_difference_in_changes_between_members_as_percent_of_their_mean_size": 22.5}}}, {"quantity": "the energy of the fastest reaction's top on the layer with one molecule missing, from the reactants, in eV", "methods_and_checks": ["Plane-wave PAW DFT on slabs in the DFT code. Learned potentials proposed the structures, r²SCAN+rVV10 converged them, and any other method is a single point on those. Energies have no zero-point terms. Each member has the fastest of its searched reactions, by transition-state theory at 250 °C and 10 Pa, so the sort can change along the series. A product can fall back until its by-product leaves, or until a further step uses it up, which is assumed to take a second. An H atom that splits off an arriving molecule on a metal is assumed not to return. The layer is one packing in a small periodic cell, on an ideal slab, and a missing molecule repeats in every cell. A real layer has a range of gaps, and boundaries and dirt, and can spread aside to make room. A co-reactant can also change it, as by hydrolysing a silane's remaining ligands. So these numbers don't say whether a real film grows. No barrier in a layer has been checked against a measurement. Forty cases on layers were searched again, from another seed and with twice the effort. In r²SCAN+rVV10, 76 bound states moved by 0.06 eV on average (5% of the binding), and three were lower by 0.2 to 0.9 eV. 126 reactions' tops moved by 0.15 eV (13% of their mean distance from the gas's level): 12 were lower by 0.2 to 1.3 eV, and 14 higher by 0.2 to 1.0. So the fastest rate at 250 °C moved over a hundredfold on 17 of 75 faces. Both searches share their potentials and their rules for sites, and can miss the same path. These are calculated steps on ideal slabs, and no forecast of whether or where a film grows, even where the methods agree. A rule that we built on such steps called 22 of 50 published cases of selective deposition rightly (44%), where always saying “no selectivity” gets 25."], "members": [{"member": "amorphous HfO₂ with 6.7 OH per nm²", "note": "O–H* + HfCl₄ → O–HfCl₃* + HCl. Somewhere on its path other bonds changed too, or an inhibitor was pushed up.", "r²SCAN+rVV10": -0.97, "rev-vdW-DF2": -0.67, "optB88-vdW": -0.89, "HSE06-D3(BJ)": -1.18, "ωB97M-V": -0.99}, {"member": "bare Cu(111)", "note": "HfCl₄ → HfCl₃* + Cl*.", "r²SCAN+rVV10": -1.14, "rev-vdW-DF2": -0.71, "optB88-vdW": -0.82}, {"member": "bare Ru(0001)", "note": "HfCl₄ → HfCl₃* + Cl*. Its top is a constrained structure, and no saddle.", "r²SCAN+rVV10": -2.25, "rev-vdW-DF2": -1.87, "optB88-vdW": -1.85}, {"member": "bare W(110)", "note": "[I]* + HfCl₄ → Cl* + [I]HfCl₃*, where the inhibitor's group is in square brackets.", "r²SCAN+rVV10": -1.52, "rev-vdW-DF2": -1.31, "optB88-vdW": -1.37}], "agreement": {"margin": 0.1, "all methods": {"on_each_member's_sign": {"agree": 4, "disagree": 0}, "on_each_pair's_order": {"agree": 5, "disagree": 0, "too_close_to_tell": 1}}, "rev-vdW-DF2 against r²SCAN+rVV10": {"on_each_member's_sign": {"agree": 4, "disagree": 0}, "on_each_pair's_order": {"agree": 5, "disagree": 0, "too_close_to_tell": 1}, "mean_difference": 0.33, "mean_absolute_difference_as_percent_of_the_mean_size": 22.4, "mean_absolute_difference_in_changes_between_members_as_percent_of_their_mean_size": 17.5}, "optB88-vdW against r²SCAN+rVV10": {"on_each_member's_sign": {"agree": 4, "disagree": 0}, "on_each_pair's_order": {"agree": 5, "disagree": 0, "too_close_to_tell": 1}, "mean_difference": 0.237, "mean_absolute_difference_as_percent_of_the_mean_size": 16.2, "mean_absolute_difference_in_changes_between_members_as_percent_of_their_mean_size": 26.8}}}]}